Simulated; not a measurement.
{"material": "P4/nmm SrHBr(001) on Pnma Sb₂Se₃(100)", "family": "junctions of semiconductors and insulators", "design": {"substrate": "Sb2Se3", "film": "SrHBr", "fit": 1}, "method": "One abrupt interface between two stoichiometric slabs in vacuum, at 0 K, with the film strained to the substrate. Indices are on the axes of each space group's standard setting. Each crystal was relaxed beforehand in r²SCAN+rVV10 in VASP. The learned potential PET-MAD ranked its faces and endings, and with D3 chose the arrangement, and but for magnetic metals and some other magnets set the film's thinning and inner displacements and each slab's far face, which DFT holds as they are. r²SCAN+rVV10 in our DFT code (PAW, 480 eV, dipole correction) relaxed up to 6 Å on each side of the interface, and the same atoms of each slab alone, for up to three pairs of endings. The values are those of the pair with the highest work of separation less the cost of its two cuts, which is the potential's less what the bare slabs gain in DFT. Band edges are those of the unstrained bulk crystals in HSE06, plus any spin–orbit shift from r²SCAN in VASP, lined up by the atoms' potentials in each slab's middle, and followed to the interface along any field there.", "check_against_measurements": {"summary": "The valence offsets were compared with published measurements on 103 pairs, whatever face was measured, and the conduction offsets on 40, many of them derived from measured gaps. They were 0.91 and 0.93 eV off (root mean square). Half of the valence offsets were within 0.38 eV, but 19 missed by over 1 eV, and the worst by 3.9 eV. Sorted afterwards, those with a face that is said to be made neutral by a partly filled plane, or with a warning of a field, did no better than predicting no change, and those with a gap of over 6 eV were about 1.2 eV off. The work and the dipole are unchecked. About a fifth of the library was added after this comparison: most of its magnets, ordered alloys and semimetals, every crystal of over 24 atoms, and those with Pr, Nd or a noble gas.", "properties": {"valence offset": {"bar": "missed, with a mean error in a change of 0.92 eV, against a bar of 0.35 and 1.76 for predicting no change", "least_change_taken_as_resolved": "0.95 eV"}, "conduction offset": {"bar": "missed, with a mean error in a change of 0.70 eV, against a bar of 0.35 and 1.42 for predicting no change", "least_change_taken_as_resolved": "0.95 eV"}}}, "warnings": ["Nothing tests how far the two crystals would react in time, or whether this interface could be grown. Other faces, endings or oxygen contents can give very different values."], "substrate": {"formula": "Sb2Se3", "space_group": "Pnma", "lattice_lengths_A": [11.993, 3.991, 11.636], "face": "(100)", "cells_in_the_ending": 1, "outer_planes_before_relaxing": "Se, SbSe at 0.9 Å, SbSe at 2.0 Å, SbSe at 3.0 Å", "on_the_relaxed_bare_face": "each element's outermost atom lies at a depth of 0.0 Å for Se and 0.9 Å for Sb", "hse06_gap_eV": 1.34, "r2scan_rvv10_gap_without_spin_orbit_coupling_eV": 1.12, "spin_orbit_coupling_included": true, "bare_ionisation_energy_eV": 5.47, "bare_electron_affinity_eV": 4.13}, "film": {"formula": "SrHBr", "space_group": "P4/nmm", "lattice_lengths_A": [4.213, 4.213, 7.243], "face": "(001)", "cells_in_the_ending": 1, "outer_planes_before_relaxing": "Br, Sr at 1.2 Å, H₂ at 2.5 Å", "on_the_relaxed_bare_face": "each element's outermost atom lies at a depth of 0.0 Å for Br, 1.3 Å for Sr and 2.6 Å for H", "note": "The lattice lengths are the unstrained crystal's, and the bare levels the strained film's.", "hse06_gap_eV": 4.78, "r2scan_rvv10_gap_without_spin_orbit_coupling_eV": 4.16, "spin_orbit_coupling_included": true, "bare_ionisation_energy_eV": 6.97, "bare_electron_affinity_eV": 2.2}, "fit": "8 cells of SrHBr(001) on 3 of Sb₂Se₃(100), with [1-10] along [001], in 139.3 Å² and 264 atoms; the film is strained by +0.5% and −2.4% in the plane and +1.5% along its normal", "values": {"valence_offset_eV": -1.4, "conduction_offset_eV": 2.04, "work_of_separation_J_per_m2": 0.16, "shortest_distance_across_A": 3.37, "interface_dipole_eV": 0.1, "alignment": "straddling (type I), with the lower conduction edge in Sb₂Se₃ and the higher valence edge in Sb₂Se₃"}, "standard_errors": {}, "definitions": {"valence_offset_eV": "The film's valence edge less the substrate's.", "conduction_offset_eV": "The film's conduction edge less the substrate's.", "work_of_separation_J_per_m2": "The energy to part the interface into two relaxed slabs, with the film still strained.", "shortest_distance_across_A": "The shortest distance between an atom of the substrate and one of the film.", "interface_dipole_eV": "How far joining raises the film's levels against the substrate's, from where a common vacuum level puts them."}, "search": ["the learned potential PET-MAD, with D3's dispersion, relaxed 32 placings, and has a work of separation of 0.18 J/m² for this one", "Sb₂Se₃ ends, before relaxing and in one cell of its face, in Se, SbSe at 0.9 Å, SbSe at 2.0 Å, SbSe at 3.0 Å", "SrHBr ends, before relaxing and in one cell of its face, in Br, Sr at 1.2 Å, H₂ at 2.5 Å"], "other_endings": [], "bonding": "shortest distance across 3.37 Å (Br–Se, the film's atom first); contacts within 1.17 times their covalent radii and 0.7 Å of both atoms' shortest: none", "structure": {"cell_A": [[0.0, 11.636, 0.0], [-11.974, 0.0, 0.0], [0.0, 0.0, 60.48]], "symbols": "Se Sb Se Se Sb Sb Se Se Sb Se Se Sb Se Se Sb Sb Se Se Sb Se Se Sb Se Se Sb Sb Se Se Sb Se Se Sb Se Se Sb Sb Se Se Sb Se Se Sb Se Se Sb Sb Se Se Sb Se Se Sb Se Se Sb Sb Se Se Sb Se Se Sb Se Se Sb Sb Se Se Sb Se Se Sb Se Se Sb Sb Se Se Sb Se Se Sb Se Se Sb Sb Se Se Sb Se Se Sb Se Se Sb Sb Se Se Sb Se Se Sb Se Se Sb Sb Se Se Sb Se Se Sb Se Se Sb Sb Se Se Sb Se Br Sr H H Sr Br Br Sr H H Sr Br Br Sr H H Sr Br Br Sr H H Sr Br Br Sr H H Sr Br Br Sr H H Sr Br Br Sr H H Sr Br Br Sr H H Sr Br Br Sr H H Sr Br Br Sr H H Sr Br Br Sr H H Sr Br Br Sr H H Sr Br Br Sr H H Sr Br Br Sr H H Sr Br Br Sr H H Sr Br Br Sr H H Sr Br Br Sr H H Sr Br Br Sr H H Sr Br Br Sr H H Sr Br Br Sr H H Sr Br Br Sr H H Sr Br Br Sr H H Sr Br Br Sr H H Sr Br Br Sr H H Sr Br", "substrate_atoms": 120, "positions_from_the_learned_potential_A": [[-6.99, 2.22, 7.33], [-5.0, 0.53, 8.2], [-5.0, 5.28, 8.15], [-6.99, 10.08, 9.33], [-6.99, 4.04, 9.39], [-4.99, 7.88, 10.31], [-4.99, 1.49, 10.58], [-6.99, 6.42, 11.41], [-6.99, 11.21, 11.65], [-4.99, 9.39, 12.48], [-6.99, 3.57, 13.43], [-4.99, 5.38, 14.21], [-4.99, 0.63, 14.42], [-6.99, 7.3, 15.31], [-6.99, 2.0, 15.59], [-4.99, 9.64, 16.31], [-4.99, 4.33, 16.59], [-6.99, 11.0, 17.48], [-6.99, 6.26, 17.7], [-4.99, 8.07, 18.48], [-6.99, 2.25, 19.43], [-4.99, 0.44, 20.21], [-4.99, 5.18, 20.42], [-6.99, 10.15, 21.31], [-6.99, 3.82, 21.59], [-4.99, 7.81, 22.31], [-4.99, 1.49, 22.59], [-6.99, 6.45, 23.48], [-6.99, 11.2, 23.69], [-4.99, 9.39, 24.47], [-6.93, 3.56, 25.41], [-4.98, 5.43, 26.22], [-4.98, 0.53, 26.56], [-6.99, 7.3, 27.3], [-7.01, 2.09, 27.59], [-4.99, 9.94, 28.49], [-4.99, 4.33, 28.59], [-7.02, 11.07, 29.77], [-6.99, 6.29, 29.66], [-5.0, 7.88, 30.58], [-3.0, 2.22, 7.33], [-1.01, 0.53, 8.2], [-1.0, 5.28, 8.15], [-2.99, 10.08, 9.33], [-3.0, 4.04, 9.39], [-1.0, 7.88, 10.31], [-1.0, 1.49, 10.58], [-3.0, 6.42, 11.41], [-3.0, 11.21, 11.65], [-1.0, 9.39, 12.48], [-2.99, 3.57, 13.43], [-1.0, 5.38, 14.21], [-1.0, 0.63, 14.42], [-2.99, 7.3, 15.31], [-2.99, 2.0, 15.59], [-1.0, 9.64, 16.31], [-1.0, 4.33, 16.59], [-2.99, 11.0, 17.48], [-2.99, 6.26, 17.7], [-1.0, 8.07, 18.48], [-2.99, 2.25, 19.43], [-1.0, 0.44, 20.21], [-1.0, 5.18, 20.42], [-2.99, 10.15, 21.31], [-2.99, 3.82, 21.59], [-1.0, 7.81, 22.31], [-1.0, 1.49, 22.59], [-2.99, 6.45, 23.48], [-2.99, 11.2, 23.69], [-1.0, 9.39, 24.47], [-3.03, 3.55, 25.41], [-1.0, 5.41, 26.18], [-1.02, 0.64, 26.46], [-2.99, 7.31, 27.31], [-2.97, 2.08, 27.59], [-0.99, 9.89, 28.41], [-0.97, 4.27, 28.52], [-2.97, 11.06, 29.79], [-2.99, 6.27, 29.66], [-0.95, 8.07, 30.44], [-10.98, 2.22, 7.33], [-8.99, 0.53, 8.2], [-8.99, 5.28, 8.15], [-10.98, 10.08, 9.33], [-10.98, 4.04, 9.39], [-8.99, 7.88, 10.31], [-8.98, 1.49, 10.58], [-10.98, 6.42, 11.41], [-10.98, 11.21, 11.65], [-8.98, 9.39, 12.48], [-10.98, 3.57, 13.43], [-8.98, 5.38, 14.21], [-8.98, 0.63, 14.42], [-10.98, 7.3, 15.31], [-10.98, 2.0, 15.59], [-8.98, 9.64, 16.31], [-8.98, 4.33, 16.59], [-10.98, 11.0, 17.48], [-10.98, 6.26, 17.7], [-8.98, 8.07, 18.48], [-10.98, 2.25, 19.43], [-8.98, 0.44, 20.21], [-8.98, 5.18, 20.42], [-10.98, 10.15, 21.31], [-10.98, 3.82, 21.59], [-8.98, 7.81, 22.31], [-8.98, 1.49, 22.59], [-10.98, 6.45, 23.48], [-10.98, 11.2, 23.69], [-8.98, 9.39, 24.47], [-10.98, 3.58, 25.35], [-8.97, 5.41, 26.17], [-8.95, 0.66, 26.44], [-10.97, 7.31, 27.2], [-10.97, 2.1, 27.55], [-8.98, 9.89, 28.39], [-8.99, 4.26, 28.5], [-10.97, 11.15, 29.64], [-10.98, 6.36, 29.58], [-9.03, 8.09, 30.42], [-8.1, 9.98, 53.15], [-8.1, 1.25, 51.85], [-9.6, 11.43, 50.49], [-6.61, 11.43, 50.49], [-8.11, 9.97, 49.13], [-8.1, 1.25, 47.93], [-8.1, 9.97, 45.71], [-8.1, 1.25, 44.52], [-9.6, 11.43, 43.15], [-6.6, 11.43, 43.15], [-8.1, 9.97, 41.77], [-8.1, 1.25, 40.58], [-8.1, 9.97, 38.36], [-8.11, 1.24, 37.17], [-9.59, 11.45, 35.79], [-6.63, 11.45, 35.81], [-8.1, 10.0, 34.39], [-8.11, 1.28, 33.14], [-8.1, 4.16, 53.15], [-8.1, 7.07, 51.85], [-9.6, 5.61, 50.49], [-6.61, 5.61, 50.49], [-8.11, 4.16, 49.13], [-8.1, 7.06, 47.93], [-8.1, 4.15, 45.71], [-8.1, 7.06, 44.52], [-9.6, 5.61, 43.15], [-6.6, 5.61, 43.15], [-8.1, 4.16, 41.77], [-8.1, 7.06, 40.58], [-8.1, 4.15, 38.36], [-8.09, 7.07, 37.11], [-9.62, 5.58, 35.83], [-6.57, 5.58, 35.83], [-8.1, 4.12, 34.5], [-8.07, 6.98, 33.42], [-5.11, 7.07, 53.15], [-5.11, 9.98, 51.85], [-6.61, 8.52, 50.49], [-3.62, 8.52, 50.49], [-5.11, 7.07, 49.13], [-5.11, 9.97, 47.93], [-5.11, 7.06, 45.71], [-5.11, 9.97, 44.52], [-6.61, 8.52, 43.15], [-3.61, 8.52, 43.15], [-5.11, 7.06, 41.77], [-5.11, 9.97, 40.58], [-5.11, 7.06, 38.36], [-5.11, 9.98, 37.11], [-6.6, 8.54, 35.79], [-3.62, 8.54, 35.79], [-5.11, 7.07, 34.4], [-5.11, 10.09, 33.31], [-2.11, 9.98, 53.15], [-2.12, 1.25, 51.85], [-3.61, 11.43, 50.49], [-0.62, 11.43, 50.49], [-2.12, 9.97, 49.13], [-2.11, 1.25, 47.93], [-2.11, 9.97, 45.71], [-2.11, 1.25, 44.52], [-3.61, 11.43, 43.15], [-0.62, 11.43, 43.15], [-2.11, 9.97, 41.77], [-2.11, 1.25, 40.58], [-2.11, 9.97, 38.36], [-2.11, 1.24, 37.17], [-3.59, 11.46, 35.81], [-0.63, 11.44, 35.79], [-2.12, 10.0, 34.39], [-2.1, 1.29, 33.15], [-5.11, 1.25, 53.15], [-5.11, 4.16, 51.85], [-6.61, 2.7, 50.49], [-3.62, 2.7, 50.49], [-5.11, 1.25, 49.13], [-5.11, 4.16, 47.93], [-5.11, 1.25, 45.71], [-5.11, 4.15, 44.52], [-6.61, 2.7, 43.15], [-3.61, 2.7, 43.15], [-5.11, 1.25, 41.77], [-5.11, 4.16, 40.58], [-5.11, 1.25, 38.36], [-5.11, 4.16, 37.19], [-6.6, 2.7, 35.83], [-3.62, 2.7, 35.83], [-5.11, 1.29, 34.47], [-5.11, 4.15, 33.12], [-2.11, 4.16, 53.15], [-2.12, 7.07, 51.85], [-3.61, 5.61, 50.49], [-0.62, 5.61, 50.49], [-2.12, 4.16, 49.13], [-2.11, 7.06, 47.93], [-2.11, 4.15, 45.71], [-2.11, 7.06, 44.52], [-3.61, 5.61, 43.15], [-0.62, 5.61, 43.15], [-2.11, 4.16, 41.77], [-2.11, 7.06, 40.58], [-2.11, 4.15, 38.36], [-2.13, 7.07, 37.11], [-3.64, 5.58, 35.83], [-0.6, 5.58, 35.83], [-2.12, 4.12, 34.5], [-2.15, 6.99, 33.4], [-11.1, 7.07, 53.15], [-11.1, 9.98, 51.85], [-0.62, 8.52, 50.49], [-9.6, 8.52, 50.49], [-11.1, 7.07, 49.13], [-11.09, 9.97, 47.93], [-11.1, 7.06, 45.71], [-11.1, 9.97, 44.52], [-0.62, 8.52, 43.15], [-9.6, 8.52, 43.15], [-11.09, 7.06, 41.77], [-11.09, 9.97, 40.58], [-11.1, 7.06, 38.36], [-11.1, 9.98, 37.12], [-0.63, 8.53, 35.8], [-9.59, 8.52, 35.8], [-11.1, 7.06, 34.46], [-11.09, 9.98, 33.29], [-11.1, 1.25, 53.15], [-11.1, 4.16, 51.85], [-0.62, 2.7, 50.49], [-9.6, 2.7, 50.49], [-11.1, 1.25, 49.13], [-11.09, 4.16, 47.93], [-11.1, 1.25, 45.71], [-11.1, 4.15, 44.52], [-0.62, 2.7, 43.15], [-9.6, 2.7, 43.15], [-11.09, 1.25, 41.77], [-11.09, 4.16, 40.58], [-11.1, 1.25, 38.36], [-11.1, 4.15, 37.19], [-0.6, 2.69, 35.81], [-9.62, 2.69, 35.81], [-11.09, 1.26, 34.41], [-11.1, 4.17, 33.13]], "relaxed_positions_A": [[-6.99, 2.22, 7.33], [-5.0, 0.53, 8.2], [-5.0, 5.28, 8.15], [-6.99, 10.08, 9.33], [-6.99, 4.04, 9.39], [-4.99, 7.88, 10.31], [-4.99, 1.49, 10.58], [-6.99, 6.42, 11.41], [-6.99, 11.21, 11.65], [-4.99, 9.39, 12.48], [-6.99, 3.57, 13.43], [-4.99, 5.38, 14.21], [-4.99, 0.63, 14.42], [-6.99, 7.3, 15.31], [-6.99, 2.0, 15.59], [-4.99, 9.64, 16.31], [-4.99, 4.33, 16.59], [-6.99, 11.0, 17.48], [-6.99, 6.26, 17.7], [-4.99, 8.07, 18.48], [-6.99, 2.25, 19.43], [-4.99, 0.44, 20.21], [-4.99, 5.18, 20.42], [-6.99, 10.15, 21.31], [-6.99, 3.82, 21.59], [-4.99, 7.81, 22.31], [-4.99, 1.49, 22.59], [-6.99, 6.45, 23.48], [-6.99, 11.2, 23.69], [-4.99, 9.39, 24.47], [-6.94, 3.55, 25.39], [-4.99, 5.43, 26.21], [-4.98, 0.58, 26.51], [-6.99, 7.29, 27.27], [-7.0, 2.08, 27.57], [-4.99, 9.9, 28.42], [-4.99, 4.34, 28.57], [-7.01, 11.06, 29.67], [-6.99, 6.33, 29.65], [-4.99, 7.96, 30.5], [-3.0, 2.22, 7.33], [-1.01, 0.53, 8.2], [-1.0, 5.28, 8.15], [-2.99, 10.08, 9.33], [-3.0, 4.04, 9.39], [-1.0, 7.88, 10.31], [-1.0, 1.49, 10.58], [-3.0, 6.42, 11.41], [-3.0, 11.21, 11.65], [-1.0, 9.39, 12.48], [-2.99, 3.57, 13.43], [-1.0, 5.38, 14.21], [-1.0, 0.63, 14.42], [-2.99, 7.3, 15.31], [-2.99, 2.0, 15.59], [-1.0, 9.64, 16.31], [-1.0, 4.33, 16.59], [-2.99, 11.0, 17.48], [-2.99, 6.26, 17.7], [-1.0, 8.07, 18.48], [-2.99, 2.25, 19.43], [-1.0, 0.44, 20.21], [-1.0, 5.18, 20.42], [-2.99, 10.15, 21.31], [-2.99, 3.82, 21.59], [-1.0, 7.81, 22.31], [-1.0, 1.49, 22.59], [-2.99, 6.45, 23.48], [-2.99, 11.2, 23.69], [-1.0, 9.39, 24.47], [-3.03, 3.55, 25.4], [-1.0, 5.38, 26.17], [-1.02, 0.66, 26.42], [-2.98, 7.29, 27.28], [-2.98, 2.07, 27.58], [-1.0, 9.87, 28.32], [-0.98, 4.28, 28.52], [-2.97, 11.05, 29.69], [-2.98, 6.32, 29.66], [-0.96, 8.11, 30.37], [-10.98, 2.22, 7.33], [-8.99, 0.53, 8.2], [-8.99, 5.28, 8.15], [-10.98, 10.08, 9.33], [-10.98, 4.04, 9.39], [-8.99, 7.88, 10.31], [-8.98, 1.49, 10.58], [-10.98, 6.42, 11.41], [-10.98, 11.21, 11.65], [-8.98, 9.39, 12.48], [-10.98, 3.57, 13.43], [-8.98, 5.38, 14.21], [-8.98, 0.63, 14.42], [-10.98, 7.3, 15.31], [-10.98, 2.0, 15.59], [-8.98, 9.64, 16.31], [-8.98, 4.33, 16.59], [-10.98, 11.0, 17.48], [-10.98, 6.26, 17.7], [-8.98, 8.07, 18.48], [-10.98, 2.25, 19.43], [-8.98, 0.44, 20.21], [-8.98, 5.18, 20.42], [-10.98, 10.15, 21.31], [-10.98, 3.82, 21.59], [-8.98, 7.81, 22.31], [-8.98, 1.49, 22.59], [-10.98, 6.45, 23.48], [-10.98, 11.2, 23.69], [-8.98, 9.39, 24.47], [-10.98, 3.56, 25.35], [-8.97, 5.37, 26.16], [-8.96, 0.67, 26.41], [-10.97, 7.29, 27.19], [-10.97, 2.08, 27.54], [-8.97, 9.87, 28.3], [-8.99, 4.27, 28.51], [-10.97, 11.12, 29.55], [-10.97, 6.37, 29.59], [-9.01, 8.13, 30.35], [-8.1, 9.98, 53.17], [-8.1, 1.25, 51.86], [-9.6, 11.43, 50.51], [-6.61, 11.43, 50.51], [-8.11, 9.98, 49.14], [-8.1, 1.25, 47.94], [-8.1, 9.97, 45.73], [-8.1, 1.25, 44.54], [-9.6, 11.43, 43.16], [-6.6, 11.43, 43.16], [-8.1, 9.97, 41.78], [-8.1, 1.25, 40.59], [-8.1, 9.97, 38.38], [-8.11, 1.24, 37.21], [-9.59, 11.45, 35.82], [-6.63, 11.46, 35.83], [-8.1, 10.0, 34.45], [-8.12, 1.27, 33.14], [-8.1, 4.16, 53.17], [-8.1, 7.07, 51.86], [-9.6, 5.61, 50.51], [-6.61, 5.61, 50.51], [-8.11, 4.16, 49.14], [-8.1, 7.07, 47.94], [-8.1, 4.16, 45.73], [-8.1, 7.06, 44.54], [-9.6, 5.61, 43.16], [-6.6, 5.61, 43.16], [-8.1, 4.16, 41.78], [-8.1, 7.07, 40.59], [-8.1, 4.16, 38.38], [-8.09, 7.06, 37.17], [-9.62, 5.58, 35.85], [-6.58, 5.58, 35.85], [-8.1, 4.12, 34.5], [-8.06, 6.99, 33.38], [-5.11, 7.07, 53.17], [-5.11, 9.98, 51.86], [-6.61, 8.52, 50.51], [-3.62, 8.52, 50.51], [-5.12, 7.07, 49.14], [-5.11, 9.97, 47.94], [-5.11, 7.06, 45.73], [-5.11, 9.97, 44.54], [-6.61, 8.52, 43.16], [-3.61, 8.52, 43.16], [-5.11, 7.06, 41.78], [-5.11, 9.97, 40.59], [-5.11, 7.06, 38.38], [-5.11, 9.98, 37.17], [-6.61, 8.53, 35.83], [-3.61, 8.53, 35.83], [-5.11, 7.06, 34.47], [-5.11, 10.06, 33.31], [-2.12, 9.98, 53.17], [-2.12, 1.25, 51.86], [-3.61, 11.43, 50.51], [-0.62, 11.43, 50.51], [-2.12, 9.98, 49.14], [-2.11, 1.25, 47.94], [-2.12, 9.97, 45.73], [-2.12, 1.25, 44.54], [-3.61, 11.43, 43.16], [-0.62, 11.43, 43.16], [-2.11, 9.97, 41.78], [-2.11, 1.25, 40.59], [-2.12, 9.97, 38.38], [-2.11, 1.24, 37.21], [-3.59, 11.46, 35.83], [-0.62, 11.45, 35.82], [-2.12, 10.0, 34.45], [-2.1, 1.27, 33.15], [-5.11, 1.25, 53.17], [-5.11, 4.16, 51.86], [-6.61, 2.7, 50.51], [-3.62, 2.7, 50.51], [-5.12, 1.25, 49.14], [-5.11, 4.16, 47.94], [-5.11, 1.25, 45.73], [-5.11, 4.16, 44.54], [-6.61, 2.7, 43.16], [-3.61, 2.7, 43.16], [-5.11, 1.25, 41.78], [-5.11, 4.16, 40.59], [-5.11, 1.25, 38.38], [-5.11, 4.15, 37.23], [-6.6, 2.7, 35.83], [-3.62, 2.7, 35.83], [-5.11, 1.28, 34.46], [-5.11, 4.17, 33.1], [-2.12, 4.16, 53.17], [-2.12, 7.07, 51.86], [-3.61, 5.61, 50.51], [-0.62, 5.61, 50.51], [-2.12, 4.16, 49.14], [-2.11, 7.07, 47.94], [-2.12, 4.16, 45.73], [-2.12, 7.06, 44.54], [-3.61, 5.61, 43.16], [-0.62, 5.61, 43.16], [-2.11, 4.16, 41.78], [-2.11, 7.07, 40.59], [-2.12, 4.16, 38.38], [-2.12, 7.06, 37.18], [-3.64, 5.58, 35.85], [-0.61, 5.58, 35.85], [-2.12, 4.13, 34.49], [-2.16, 7.0, 33.36], [-11.1, 7.07, 53.17], [-11.1, 9.98, 51.86], [-0.62, 8.52, 50.51], [-9.6, 8.52, 50.51], [-11.1, 7.07, 49.14], [-11.09, 9.97, 47.94], [-11.1, 7.06, 45.73], [-11.1, 9.97, 44.54], [-0.62, 8.52, 43.16], [-9.6, 8.52, 43.16], [-11.1, 7.06, 41.78], [-11.09, 9.97, 40.59], [-11.1, 7.06, 38.38], [-11.1, 9.98, 37.17], [-0.63, 8.52, 35.83], [-9.59, 8.52, 35.83], [-11.1, 7.05, 34.5], [-11.09, 9.96, 33.27], [-11.1, 1.25, 53.17], [-11.1, 4.16, 51.86], [-0.62, 2.7, 50.51], [-9.6, 2.7, 50.51], [-11.1, 1.25, 49.14], [-11.09, 4.16, 47.94], [-11.1, 1.25, 45.73], [-11.1, 4.16, 44.54], [-0.62, 2.7, 43.16], [-9.6, 2.7, 43.16], [-11.1, 1.25, 41.78], [-11.09, 4.16, 40.59], [-11.1, 1.25, 38.38], [-11.1, 4.15, 37.22], [-0.61, 2.7, 35.83], [-9.61, 2.7, 35.83], [-11.1, 1.26, 34.44], [-11.1, 4.19, 33.11]], "largest_force_eV_per_A": 0.03}, "run_times": ["structure search with the learned potential PET-MAD and D3 (264 atoms): 361 s on 16 vCPUs (Intel Xeon).", "r²SCAN+rVV10 potentials and edges of a bulk crystal in our DFT code, 2 runs (6 to 20 atoms): 4 to 27 s each on 16 vCPUs (AMD EPYC).", "HSE06 band edges of a bulk crystal in our DFT code, 2 runs (6 to 20 atoms): 7 to 43 s each on 16 vCPUs (AMD EPYC).", "r²SCAN+rVV10 relaxation of a slab in our DFT code, 3 runs (120 to 264 atoms): 241 to 2,381 s each on 16 vCPUs (Intel Xeon).", "r²SCAN+rVV10 single point of a slab in our DFT code, 3 runs (120 to 264 atoms): 114 to 548 s each on 16 vCPUs (Intel Xeon)."]}